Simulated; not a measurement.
{"material": "P-6m2 WN(0001) on C2/m Lu₂Si₂O₇(110)", "family": "metals on semiconductors and insulators", "design": {"substrate": "Lu2Si2O7", "film": "WN", "fit": 1}, "method": "One abrupt interface between two stoichiometric slabs in vacuum, at 0 K, with the film strained to the substrate. Indices are on the axes of each space group's standard setting. Each crystal was relaxed beforehand in r²SCAN+rVV10 in VASP. The learned potential PET-MAD ranked its faces and endings, and with D3 chose the arrangement, and but for magnetic metals and some other magnets set the film's thinning and inner displacements and each slab's far face, which DFT holds as they are. r²SCAN+rVV10 in our DFT code (PAW, 480 eV, dipole correction) relaxed up to 6 Å on each side of the interface, and the same atoms of each slab alone, for up to three pairs of endings. The values are those of the pair with the highest work of separation less the cost of its two cuts, which is the potential's less what the bare slabs gain in DFT. Band edges are those of the unstrained bulk crystals in HSE06, plus any spin–orbit shift from r²SCAN in VASP, lined up by the atoms' potentials in each slab's middle, and followed to the interface along any field there.", "check_against_measurements": {"summary": "The barriers were compared with published measurements on 249 pairs, whatever face was measured and with a pair's two barriers related by its measured gap, and were 0.45 eV off for electrons and 0.53 for holes (root mean square), with the largest misses on wide gaps. Their differences between two substrates under one metal beat predicting none, though for electrons only narrowly without the gaps of over 5 eV, but those between two metals on one substrate didn't: they were 0.44 eV off against 0.38, though 70% of those measured at 0.2 eV or more had the right sign. The works were compared with those of 62 pairs, mostly from liquid drops on ceramics or glass and then raised by 28% (the median by which the solid metals' calculated surface energies exceed their liquids' measured surface tensions), and were 0.76 J/m² too high on average, most of all on nitrides, SiC and diamond, and their differences were worse than predicting none (1.04 against 0.54 J/m²). The dipole is unchecked. Where two metals' barriers were calculated to differ by 0.65 eV or more, the measured difference was typically a third of that, so a ranking of metals is the calculation's, and may not hold in real contacts. The 25 electron barriers that were calculated at 0.6 eV or less, with 1.5 eV or more for holes, were 0.5 eV too low on average. About a fifth of the library was added after this comparison: most of its magnets, ordered alloys and semimetals, every crystal of over 24 atoms, and those with Pr, Nd or a noble gas. Eleven electron barriers with those metals, seven of them Cr's, were then 0.77 eV off, or 0.43 without Cr on BN, which was 2.2 eV too low. Three more were stopped unfinished.", "properties": {"electron barrier": {"bar": "missed, with an error in a change of substrate of 0.63 eV, against a bar of 0.40 and 1.31 for predicting no change", "least_change_taken_as_resolved": "0.65 eV"}, "hole barrier": {"bar": "missed, with an error in a change of substrate of 0.80 eV, against a bar of 0.40 and 1.71 for predicting no change", "least_change_taken_as_resolved": "0.8 eV"}}, "failed": {"a barrier's change between two metals on one substrate": "an error of 0.44 eV, against a bar of 0.40 and 0.38 for predicting no change", "work of separation": "an error in a change of 1.04 J/m², against a bar of 0.45 and 0.54 for predicting no change"}}, "known_limit": "Against measurements of liquid metals on crystals with a gap, this method's works of separation did worse than predicting no change. They are those of ideal, clean faces, and can be many times the measured ones, above all on diamond, SiC and nitrides. Where our DFT code holds a lanthanide's 4f shell in the core, it uses pslibrary's PAW files with an added f projector. That projector was set by agreement with VASP, so a repeat in VASP isn't wholly independent.", "warnings": ["The 4f electrons of Lu are held in the core, as for a trivalent atom, by pslibrary's PAW files with an added f projector that was set by agreement with VASP.", "Nothing tests how far the two crystals would react in time, or whether this interface could be grown. Other faces, endings or oxygen contents can give very different values."], "caution": "Some of these results are doubtful; see the notes after them.", "substrate": {"formula": "Lu2Si2O7", "space_group": "C2/m", "lattice_lengths_A": [6.701, 8.735, 4.699], "face": "(110)", "cells_in_the_ending": 1, "outer_planes_before_relaxing": "O₂, Lu at 0.4 Å, Si at 0.9 Å, O at 1.6 Å", "on_the_relaxed_bare_face": "each element's outermost atom lies at a depth of 0.0 Å for O, 0.6 Å for Lu and 0.9 Å for Si", "hse06_gap_eV": 6.72, "r2scan_rvv10_gap_without_spin_orbit_coupling_eV": 5.47, "spin_orbit_coupling_included": true, "bare_ionisation_energy_eV": 8.27, "bare_electron_affinity_eV": 1.55}, "film": {"formula": "WN", "space_group": "P-6m2", "lattice_lengths_A": [2.845, 2.845, 2.888], "face": "(0001)", "cells_in_the_ending": 1, "outer_planes_before_relaxing": "W, N at 1.4 Å, W at 2.9 Å", "on_the_relaxed_bare_face": "each element's outermost atom lies at a depth of 0.0 Å for W and 1.4 Å for N", "note": "The lattice lengths are the unstrained crystal's, and the bare levels the strained film's.", "bare_work_function_eV": 5.35}, "fit": "11 cells of WN(0001) on 3 of Lu₂Si₂O₇(110), with [10-10] along [001], in 77.0 Å² and 220 atoms; the film is strained by +4.7% and −4.7% in the plane and +0.1% along its normal", "values": {"electron_barrier_eV": 2.06, "hole_barrier_eV": 4.66, "work_of_separation_J_per_m2": 1.74, "shortest_distance_across_A": 2.06, "interface_dipole_eV": 1.74}, "standard_errors": {}, "definitions": {"electron_barrier_eV": "The substrate's conduction edge less the Fermi level.", "hole_barrier_eV": "The Fermi level less the substrate's valence edge.", "work_of_separation_J_per_m2": "The energy to part the interface into two relaxed slabs, with the film still strained.", "shortest_distance_across_A": "The shortest distance between an atom of the substrate and one of the film.", "interface_dipole_eV": "How far joining raises the film's levels against the substrate's, from where a common vacuum level puts them."}, "search": ["the learned potential PET-MAD, with D3's dispersion, relaxed 32 placings of 2 pairs of endings, and has a work of separation of 1.47 J/m² for this one", "Lu₂Si₂O₇ ends, before relaxing and in one cell of its face, in O₂, Lu at 0.4 Å, Si at 0.9 Å, O at 1.6 Å", "WN ends, before relaxing and in one cell of its face, in W, N at 1.4 Å, W at 2.9 Å"], "other_endings": ["in the same DFT with WN ending in N, W at 1.4 Å, N at 2.9 Å, which ranks 1.26 J/m² behind: electron barrier 5.39 eV, hole barrier 1.34 eV, dipole +0.06 eV and work of separation 0.48 J/m², with a bare work function of 6.99 eV for WN and N–O nearest across (its joined cell's furthest atom, of O, moved 0.66 Å)"], "bonding": "shortest distance across 2.06 Å (W–O, the film's atom first); contacts within 1.17 times their covalent radii and 0.7 Å of both atoms' shortest: W–O 7.8 per nm² at 2.06–2.19 Å, W–Lu 6.5 per nm² at 2.95–3.26 Å", "structure": {"cell_A": [[4.699, 0.0, 0.0], [-2.113, 16.379, 0.0], [0.0, 0.0, 46.08]], "symbols": "O O Lu Si O O O Si Lu O O O O Lu Si O O O Si Lu O O O O Lu Si O O O Si Lu O O O O Lu Si O O O Si Lu O O O O Lu Si O O O Si Lu O O O O Lu Si O O O Si Lu O O O O Lu Si O O O Si Lu O O O O Lu Si O O O Si Lu O O O O Lu Si O O O Si Lu O O O O Lu Si O O O Si Lu O O O O Lu Si O O O Si Lu O O O O Lu Si O O O Si Lu O O N W N W N W N W N W N W N W N W N W N W N W N W N W N W N W N W N W N W N W N W N W N W N W N W N W N W N W N W N W N W N W N W N W N W N W N W N W N W N W N W N W N W N W N W", "substrate_atoms": 132, "positions_from_the_learned_potential_A": [[2.76, 0.37, 7.34], [4.31, 2.68, 7.08], [1.1, 4.0, 7.74], [3.46, 1.65, 7.99], [2.35, 2.63, 8.76], [4.42, 1.12, 9.24], [0.41, 4.35, 9.69], [0.24, 0.08, 10.38], [1.86, 2.99, 10.85], [2.99, 4.87, 11.17], [1.15, 1.0, 11.37], [3.28, 2.26, 12.46], [0.72, 3.92, 12.47], [2.59, 0.26, 12.89], [4.21, 3.27, 13.34], [3.28, 4.41, 14.06], [0.24, 2.4, 14.5], [1.89, 0.4, 14.94], [0.96, 1.53, 15.66], [2.59, 4.55, 16.11], [4.46, 0.88, 16.53], [1.89, 2.54, 16.55], [3.99, 3.79, 17.7], [1.42, 5.45, 17.72], [3.29, 1.78, 18.13], [0.21, 4.8, 18.58], [-0.01, 0.48, 19.3], [0.94, 3.93, 19.74], [2.6, 1.93, 20.18], [1.67, 3.06, 20.91], [4.0, 0.62, 21.35], [0.46, 2.41, 21.77], [2.6, 4.07, 21.79], [0.0, 5.32, 22.98], [2.85, 1.47, 23.08], [3.97, 3.32, 23.44], [1.55, 0.87, 23.83], [0.68, 2.02, 24.58], [1.68, 5.35, 24.98], [3.3, 3.41, 25.58], [2.38, 4.59, 26.24], [-0.06, 2.07, 26.7], [1.14, 3.95, 27.07], [3.64, 0.07, 27.04], [2.05, 5.82, 7.34], [3.6, 8.14, 7.08], [0.4, 9.46, 7.74], [2.76, 7.11, 7.99], [1.64, 8.09, 8.76], [3.72, 6.58, 9.24], [-0.29, 9.81, 9.69], [-0.46, 5.54, 10.38], [1.15, 8.45, 10.85], [2.29, 10.33, 11.17], [0.44, 6.46, 11.37], [2.58, 7.72, 12.46], [0.01, 9.38, 12.47], [1.88, 5.71, 12.89], [3.5, 8.73, 13.34], [2.58, 9.87, 14.06], [-0.47, 7.86, 14.5], [1.19, 5.86, 14.94], [0.26, 6.99, 15.66], [1.88, 10.01, 16.11], [3.75, 6.34, 16.53], [1.19, 8.0, 16.55], [3.28, 9.25, 17.7], [0.72, 10.91, 17.72], [2.59, 7.24, 18.13], [-0.49, 10.26, 18.58], [-0.71, 5.93, 19.3], [0.24, 9.39, 19.74], [1.89, 7.39, 20.18], [0.96, 8.52, 20.91], [3.29, 6.08, 21.35], [-0.24, 7.87, 21.77], [1.89, 9.53, 21.79], [-0.65, 10.76, 23.09], [2.15, 6.95, 23.0], [3.33, 8.74, 23.41], [0.96, 6.29, 23.87], [0.1, 7.46, 24.61], [1.21, 11.13, 25.08], [2.76, 8.92, 25.5], [1.95, 10.15, 26.17], [-0.51, 7.71, 26.72], [0.76, 9.56, 27.07], [3.31, 5.68, 27.01], [1.35, 11.28, 7.34], [2.9, 13.6, 7.08], [-0.31, 14.92, 7.74], [2.06, 12.57, 7.99], [0.94, 13.55, 8.76], [3.01, 12.04, 9.24], [-1.0, 15.27, 9.69], [-1.17, 11.0, 10.38], [0.45, 13.91, 10.85], [1.58, 15.79, 11.17], [-0.26, 11.92, 11.37], [1.87, 13.18, 12.46], [-0.69, 14.84, 12.47], [1.18, 11.17, 12.89], [2.8, 14.19, 13.34], [1.87, 15.33, 14.06], [-1.17, 13.32, 14.5], [0.48, 11.32, 14.94], [-0.44, 12.45, 15.66], [1.18, 15.47, 16.11], [3.05, 11.8, 16.53], [0.48, 13.46, 16.55], [2.58, 14.71, 17.7], [0.01, 16.37, 17.72], [1.88, 12.7, 18.13], [-1.2, 15.72, 18.58], [-1.42, 11.39, 19.3], [-0.47, 14.85, 19.74], [1.19, 12.85, 20.18], [0.26, 13.98, 20.91], [2.59, 11.54, 21.35], [-0.95, 13.33, 21.77], [1.19, 14.99, 21.79], [-1.42, 16.27, 22.87], [1.4, 12.47, 22.96], [2.59, 14.27, 23.38], [0.26, 11.83, 23.92], [-0.73, 12.94, 24.59], [-0.12, 16.24, 25.02], [1.63, 14.37, 25.4], [0.64, 15.41, 26.18], [2.94, 13.12, 26.55], [-0.54, 14.74, 27.07], [3.05, 11.06, 26.95], [-0.6, 7.08, 39.0], [1.05, 7.1, 37.88], [-0.48, 7.12, 36.34], [1.13, 7.13, 34.98], [-0.47, 7.13, 33.57], [1.1, 7.1, 32.13], [-0.54, 7.02, 30.81], [1.06, 7.03, 29.38], [4.06, 4.11, 39.0], [1.0, 4.12, 37.88], [-0.52, 4.14, 36.34], [1.09, 4.15, 34.98], [-0.51, 4.14, 33.57], [1.08, 4.18, 32.12], [-0.47, 4.19, 30.7], [1.1, 4.03, 29.13], [1.73, 5.6, 39.0], [3.38, 5.61, 37.88], [1.85, 5.63, 36.34], [3.46, 5.64, 34.98], [1.86, 5.64, 33.57], [3.43, 5.59, 32.13], [1.89, 5.54, 30.7], [3.44, 5.62, 29.14], [4.02, 1.13, 39.0], [0.96, 1.14, 37.88], [4.13, 1.16, 36.34], [1.05, 1.17, 34.98], [4.16, 1.17, 33.56], [1.07, 1.15, 32.12], [4.15, 1.12, 30.8], [1.12, 1.19, 29.41], [1.69, 2.62, 39.0], [3.33, 2.63, 37.88], [1.81, 2.65, 36.34], [3.42, 2.66, 34.98], [1.83, 2.65, 33.57], [3.43, 2.68, 32.12], [1.79, 2.71, 30.8], [3.45, 2.65, 29.41], [1.86, 14.53, 39.0], [-1.2, 14.54, 37.88], [1.98, 14.56, 36.34], [-1.11, 14.58, 34.98], [2.01, 14.56, 33.55], [-1.08, 14.6, 32.1], [2.08, 14.63, 30.64], [-0.98, 14.54, 29.16], [-0.47, 16.02, 39.0], [1.18, 16.03, 37.88], [-0.35, 16.05, 36.34], [1.26, 16.06, 34.98], [-0.32, 16.06, 33.56], [1.29, 16.03, 32.12], [-0.24, 16.01, 30.7], [1.39, 16.2, 29.15], [1.82, 11.55, 39.0], [-1.24, 11.56, 37.88], [1.94, 11.59, 36.34], [-1.15, 11.6, 34.98], [1.96, 11.62, 33.54], [-1.15, 11.64, 32.06], [1.96, 11.57, 30.71], [-1.43, 11.27, 29.05], [-0.51, 13.04, 39.0], [1.13, 13.05, 37.88], [-0.39, 13.08, 36.34], [1.22, 13.09, 34.98], [-0.36, 13.09, 33.56], [1.25, 13.12, 32.08], [-0.37, 13.14, 30.76], [1.3, 13.12, 29.33], [1.77, 8.57, 39.0], [3.42, 8.59, 37.88], [1.89, 8.61, 36.34], [3.5, 8.62, 34.98], [1.9, 8.62, 33.57], [3.47, 8.65, 32.12], [1.76, 8.62, 30.83], [3.36, 8.45, 29.44], [-0.55, 10.06, 39.0], [1.09, 10.08, 37.88], [-0.44, 10.1, 36.34], [1.18, 10.11, 34.98], [-0.43, 10.12, 33.54], [1.14, 10.17, 32.09], [-0.47, 10.12, 30.68], [0.96, 9.78, 29.1]], "relaxed_positions_A": [[2.76, 0.37, 7.34], [4.31, 2.68, 7.08], [1.1, 4.0, 7.74], [3.46, 1.65, 7.99], [2.35, 2.63, 8.76], [4.42, 1.12, 9.24], [0.41, 4.35, 9.69], [0.24, 0.08, 10.38], [1.86, 2.99, 10.85], [2.99, 4.87, 11.17], [1.15, 1.0, 11.37], [3.28, 2.26, 12.46], [0.72, 3.92, 12.47], [2.59, 0.26, 12.89], [4.21, 3.27, 13.34], [3.28, 4.41, 14.06], [0.24, 2.4, 14.5], [1.89, 0.4, 14.94], [0.96, 1.53, 15.66], [2.59, 4.55, 16.11], [4.46, 0.88, 16.53], [1.89, 2.54, 16.55], [3.99, 3.79, 17.7], [1.42, 5.45, 17.72], [3.29, 1.78, 18.13], [0.21, 4.8, 18.58], [-0.01, 0.48, 19.3], [0.94, 3.93, 19.74], [2.6, 1.93, 20.18], [1.67, 3.06, 20.91], [4.0, 0.62, 21.35], [0.46, 2.41, 21.77], [2.6, 4.07, 21.79], [-0.02, 5.33, 22.94], [2.85, 1.48, 23.04], [3.98, 3.32, 23.41], [1.54, 0.88, 23.77], [0.66, 2.02, 24.54], [1.67, 5.29, 24.89], [3.36, 3.41, 25.52], [2.41, 4.58, 26.15], [-0.06, 2.07, 26.66], [1.21, 3.89, 27.0], [3.61, 0.07, 26.94], [2.05, 5.82, 7.34], [3.6, 8.14, 7.08], [0.4, 9.46, 7.74], [2.76, 7.11, 7.99], [1.64, 8.09, 8.76], [3.72, 6.58, 9.24], [-0.29, 9.81, 9.69], [-0.46, 5.54, 10.38], [1.15, 8.45, 10.85], [2.29, 10.33, 11.17], [0.44, 6.46, 11.37], [2.58, 7.72, 12.46], [0.01, 9.38, 12.47], [1.88, 5.71, 12.89], [3.5, 8.73, 13.34], [2.58, 9.87, 14.06], [-0.47, 7.86, 14.5], [1.19, 5.86, 14.94], [0.26, 6.99, 15.66], [1.88, 10.01, 16.11], [3.75, 6.34, 16.53], [1.19, 8.0, 16.55], [3.28, 9.25, 17.7], [0.72, 10.91, 17.72], [2.59, 7.24, 18.13], [-0.49, 10.26, 18.58], [-0.71, 5.93, 19.3], [0.24, 9.39, 19.74], [1.89, 7.39, 20.18], [0.96, 8.52, 20.91], [3.29, 6.08, 21.35], [-0.24, 7.87, 21.77], [1.89, 9.53, 21.79], [-0.64, 10.75, 23.07], [2.15, 6.96, 22.97], [3.34, 8.74, 23.38], [0.95, 6.29, 23.83], [0.09, 7.46, 24.59], [1.24, 11.19, 25.1], [2.79, 8.96, 25.45], [1.99, 10.18, 26.16], [-0.51, 7.75, 26.69], [0.83, 9.55, 27.07], [3.33, 5.71, 26.91], [1.35, 11.28, 7.34], [2.9, 13.6, 7.08], [-0.31, 14.92, 7.74], [2.06, 12.57, 7.99], [0.94, 13.55, 8.76], [3.01, 12.04, 9.24], [-1.0, 15.27, 9.69], [-1.17, 11.0, 10.38], [0.45, 13.91, 10.85], [1.58, 15.79, 11.17], [-0.26, 11.92, 11.37], [1.87, 13.18, 12.46], [-0.69, 14.84, 12.47], [1.18, 11.17, 12.89], [2.8, 14.19, 13.34], [1.87, 15.33, 14.06], [-1.17, 13.32, 14.5], [0.48, 11.32, 14.94], [-0.44, 12.45, 15.66], [1.18, 15.47, 16.11], [3.05, 11.8, 16.53], [0.48, 13.46, 16.55], [2.58, 14.71, 17.7], [0.01, 16.37, 17.72], [1.88, 12.7, 18.13], [-1.2, 15.72, 18.58], [-1.42, 11.39, 19.3], [-0.47, 14.85, 19.74], [1.19, 12.85, 20.18], [0.26, 13.98, 20.91], [2.59, 11.54, 21.35], [-0.95, 13.33, 21.77], [1.19, 14.99, 21.79], [-1.43, 16.27, 22.8], [1.42, 12.47, 22.93], [2.61, 14.27, 23.33], [0.27, 11.84, 23.9], [-0.75, 12.94, 24.55], [-0.17, 16.21, 24.94], [1.62, 14.38, 25.28], [0.62, 15.4, 26.07], [2.87, 13.1, 26.43], [-0.55, 14.66, 26.92], [3.11, 11.08, 26.92], [-0.64, 6.99, 38.94], [1.0, 7.0, 37.82], [-0.52, 7.02, 36.28], [1.09, 7.03, 34.92], [-0.51, 7.04, 33.52], [1.07, 6.99, 32.01], [-0.56, 6.88, 30.66], [1.12, 6.99, 29.35], [4.01, 4.01, 38.94], [0.96, 4.02, 37.82], [-0.57, 4.04, 36.28], [1.05, 4.05, 34.92], [-0.57, 4.02, 33.51], [1.03, 4.13, 32.04], [-0.46, 4.21, 30.5], [1.15, 4.01, 29.06], [1.69, 5.5, 38.94], [3.33, 5.51, 37.82], [1.8, 5.53, 36.28], [3.42, 5.54, 34.92], [1.8, 5.56, 33.52], [3.39, 5.45, 32.02], [1.88, 5.39, 30.52], [3.48, 5.57, 29.04], [3.97, 1.03, 38.94], [0.92, 1.04, 37.82], [4.09, 1.07, 36.28], [1.0, 1.08, 34.92], [4.11, 1.07, 33.53], [1.04, 1.03, 32.01], [4.09, 0.97, 30.72], [1.15, 1.09, 29.4], [1.64, 2.52, 38.94], [3.29, 2.53, 37.82], [1.76, 2.56, 36.28], [3.37, 2.57, 34.92], [1.78, 2.55, 33.54], [3.4, 2.57, 32.03], [1.76, 2.68, 30.73], [3.47, 2.58, 29.39], [1.82, 14.43, 38.94], [-1.24, 14.44, 37.82], [1.93, 14.47, 36.28], [-1.15, 14.48, 34.92], [1.94, 14.43, 33.5], [-1.15, 14.43, 32.0], [2.08, 14.64, 30.41], [-0.94, 14.52, 29.03], [-0.51, 15.92, 38.94], [1.13, 15.93, 37.82], [-0.39, 15.96, 36.28], [1.22, 15.97, 34.92], [-0.39, 15.97, 33.49], [1.22, 15.83, 32.02], [-0.27, 15.8, 30.57], [1.4, 16.11, 29.05], [1.77, 11.45, 38.94], [-1.28, 11.47, 37.82], [1.89, 11.49, 36.28], [-1.2, 11.5, 34.92], [1.89, 11.52, 33.52], [-1.23, 11.54, 32.02], [1.85, 11.34, 30.56], [-1.29, 11.42, 29.06], [-0.56, 12.94, 38.94], [1.09, 12.96, 37.82], [-0.44, 12.98, 36.28], [1.17, 12.99, 34.92], [-0.42, 12.99, 33.52], [1.14, 12.88, 31.9], [-0.5, 12.92, 30.53], [1.28, 13.05, 29.28], [1.73, 8.48, 38.94], [3.37, 8.49, 37.82], [1.85, 8.51, 36.28], [3.46, 8.52, 34.92], [1.84, 8.51, 33.54], [3.42, 8.56, 32.04], [1.72, 8.58, 30.77], [3.42, 8.46, 29.45], [-0.6, 9.96, 38.94], [1.04, 9.98, 37.82], [-0.48, 10.0, 36.28], [1.13, 10.01, 34.92], [-0.5, 9.99, 33.51], [1.09, 10.06, 32.08], [-0.49, 10.11, 30.64], [1.0, 9.9, 29.12]], "largest_force_eV_per_A": 0.194}, "notes_on_the_results": {"warnings": ["Relaxation hadn't settled in the joined cell (0.19 eV/Å)."]}, "run_times": ["structure search with the learned potential PET-MAD and D3 (220 atoms): 796 s on 16 vCPUs (AMD EPYC).", "r²SCAN+rVV10 potentials and edges of a bulk crystal in our DFT code (11 atoms): 4 s on 16 vCPUs (AMD EPYC).", "HSE06 band edges of a bulk crystal in our DFT code (11 atoms): 17 s on 16 vCPUs (AMD EPYC).", "r²SCAN+rVV10 relaxation of a slab in our DFT code, 5 runs (132 to 220 atoms): 2,500 to 13,483 s each on 16 vCPUs (Intel Xeon).", "r²SCAN+rVV10 single point of a slab in our DFT code, 2 runs (220 atoms): 706 to 3,339 s each on 60 vCPUs (Intel Xeon).", "r²SCAN+rVV10 single point of a slab in our DFT code (132 atoms): 572 s on 16 vCPUs (Intel Xeon).", "r²SCAN+rVV10 relaxation of a slab in our DFT code, 2 runs (88 atoms): 124 to 187 s each on 16 vCPUs (Intel Xeon).", "r²SCAN+rVV10 single point of a slab in our DFT code, 2 runs (88 atoms): 86 to 89 s each on 16 vCPUs (Intel Xeon)."]}